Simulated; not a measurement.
{"material": "amorphous Si₆₆Al₂₆Ta₈ oxynitride with 35% N", "family": "silicate, aluminate and oxynitride glasses", "design": {"Al": 26, "Mg": 0, "Sr": 0, "La": 0, "Y": 0, "Sc": 0, "Ta": 8, "Ti": 0, "nitrogen": 35}, "nominal_atomic_percent": {"Si": 25.14, "Al": 9.9, "Ta": 3.05, "O": 40.24, "N": 21.67}, "method": "One small cell of this glass, which a learned potential quenched from the melt. r²SCAN in the DFT code relaxed the atoms without spin, in a cell whose volume the potential had set, and HSE06 was run on the result. A gap lies between a cell's highest filled and lowest empty levels at Γ, so tail and defect states count. The formation energy is from the elements' crystals and O₂ and N₂ molecules, with no correction. The quench is many orders of magnitude faster than any real melt's, and the glass has no hydrogen or pores, so a deposited film may be denser or lighter. This composition may crystallise, unmix or lose nitrogen when it is really melted.", "check_against_measurements": "None of these values has been checked against measurements.", "atoms_in_the_cell": {"Al": 7, "N": 18, "O": 33, "Si": 21, "Ta": 3}, "shows_crystalline_order": false, "formation_energy_ev_per_atom": -2.196, "r2scan_gap_ev": 3.034, "hse06_gap_ev": 3.98, "relaxation": {"converged": true, "steps": 7, "energy_change_ev": -0.148, "largest_force_left_ev_per_angstrom": 0.035}, "structure_from_the_learned_potential": {"cubic_cell_side_angstrom": 10.172, "positions_angstrom": {"Al": [[2.831, 0.872, 1.65], [6.744, 7.157, 0.852], [2.023, 5.987, 7.487], [6.103, 0.329, 1.0], [3.765, 5.771, 9.944], [1.325, 0.591, 5.715], [4.522, 8.142, 1.991]], "N": [[8.999, 1.227, 7.83], [9.8, 3.899, 6.228], [8.173, 1.552, 5.113], [4.777, 4.383, 9.264], [9.879, 6.271, 3.544], [0.281, 5.511, 8.373], [9.916, 4.244, 1.061], [7.065, 0.481, 9.642], [3.605, 2.135, 2.79], [1.645, 2.396, 5.018], [7.572, 6.92, 2.57], [7.885, 7.981, 9.704], [2.475, 4.101, 7.445], [9.902, 9.597, 5.851], [9.178, 6.887, 6.232], [8.41, 3.925, 3.619], [4.472, 8.039, 3.797], [9.668, 1.883, 10.052]], "O": [[3.009, 9.293, 2.205], [0.076, 9.437, 0.34], [6.818, 7.683, 5.117], [10.093, 6.78, 0.481], [5.757, 3.162, 1.352], [4.01, 1.914, 8.356], [5.14, 5.723, 5.26], [8.252, 9.531, 3.508], [2.032, 7.243, 3.667], [4.483, 8.023, 6.4], [7.408, 9.536, 7.143], [4.707, 6.772, 0.895], [7.272, 3.14, 9.314], [6.354, 1.165, 2.735], [4.4, 0.667, 0.526], [6.0, 8.823, 1.399], [7.27, 4.175, 5.97], [2.347, 9.77, 4.738], [7.031, 5.314, 0.615], [5.609, 3.42, 4.063], [5.647, 8.343, 8.685], [1.921, 4.47, 3.205], [2.13, 5.343, 0.144], [1.603, 7.574, 6.771], [1.634, 5.311, 5.492], [1.226, 2.071, 2.178], [2.126, 0.939, 10.086], [4.922, 3.447, 6.604], [8.871, 1.688, 2.342], [1.516, 0.808, 7.481], [3.432, 9.464, 8.505], [10.089, 8.625, 8.347], [3.435, 6.789, 8.458]], "Si": [[9.523, 5.42, 6.977], [7.073, 9.159, 8.735], [5.246, 2.55, 2.773], [9.539, 8.108, 9.89], [7.97, 0.969, 3.477], [1.412, 3.708, 6.117], [2.875, 8.616, 3.8], [9.942, 2.528, 1.41], [0.537, 5.337, 10.084], [4.227, 8.163, 7.964], [8.131, 1.76, 9.207], [8.478, 3.327, 5.211], [5.717, 4.234, 5.473], [3.549, 0.704, 9.263], [4.009, 3.509, 7.951], [8.549, 0.374, 6.434], [6.184, 4.023, 0.007], [1.302, 5.832, 3.937], [2.156, 2.843, 3.421], [0.093, 8.137, 6.724], [5.233, 7.354, 5.115]], "Ta": [[8.416, 7.688, 4.112], [0.394, 0.521, 8.966], [8.669, 5.231, 2.365]]}}, "structure_relaxed_by_dft": {"cubic_cell_side_angstrom": 10.172, "positions_angstrom": {"Al": [[2.846, 0.856, 1.65], [6.748, 7.149, 0.845], [2.023, 6.013, 7.458], [6.121, 0.326, 0.997], [3.765, 5.78, 9.944], [1.347, 0.596, 5.71], [4.537, 8.138, 2.002]], "N": [[9.016, 1.226, 7.837], [9.771, 3.89, 6.254], [8.174, 1.549, 5.11], [4.777, 4.403, 9.242], [9.879, 6.277, 3.53], [0.295, 5.561, 8.369], [9.936, 4.225, 1.076], [7.07, 0.477, 9.635], [3.605, 2.138, 2.784], [1.638, 2.411, 5.016], [7.553, 6.899, 2.592], [7.882, 7.958, 9.699], [2.48, 4.111, 7.442], [9.914, 9.608, 5.841], [9.204, 6.879, 6.191], [8.446, 3.89, 3.593], [4.484, 8.021, 3.805], [9.661, 1.888, 10.056]], "O": [[3.016, 9.264, 2.21], [0.053, 9.424, 0.34], [6.826, 7.641, 5.162], [10.078, 6.766, 0.484], [5.744, 3.181, 1.338], [4.007, 1.926, 8.373], [5.094, 5.724, 5.32], [8.199, 9.523, 3.48], [2.032, 7.24, 3.725], [4.476, 8.049, 6.397], [7.438, 9.515, 7.145], [4.712, 6.777, 0.892], [7.27, 3.142, 9.31], [6.345, 1.186, 2.728], [4.406, 0.656, 0.533], [6.014, 8.828, 1.414], [7.256, 4.181, 5.929], [2.375, 9.783, 4.726], [7.024, 5.323, 0.587], [5.571, 3.478, 4.037], [5.647, 8.346, 8.694], [1.938, 4.485, 3.216], [2.134, 5.342, 0.154], [1.608, 7.61, 6.752], [1.597, 5.316, 5.522], [1.223, 2.056, 2.202], [2.136, 0.938, 10.103], [4.923, 3.416, 6.597], [8.867, 1.652, 2.336], [1.511, 0.796, 7.47], [3.435, 9.473, 8.514], [10.061, 8.633, 8.329], [3.432, 6.8, 8.45]], "Si": [[9.536, 5.443, 6.98], [7.083, 9.147, 8.735], [5.246, 2.574, 2.759], [9.534, 8.094, 9.878], [7.96, 0.957, 3.475], [1.401, 3.709, 6.132], [2.894, 8.608, 3.813], [9.946, 2.513, 1.421], [0.539, 5.333, 10.087], [4.229, 8.172, 7.965], [8.135, 1.761, 9.208], [8.472, 3.327, 5.2], [5.697, 4.235, 5.471], [3.554, 0.717, 9.269], [4.008, 3.515, 7.943], [8.566, 0.365, 6.441], [6.188, 4.039, 10.154], [1.287, 5.833, 3.96], [2.156, 2.856, 3.418], [0.085, 8.145, 6.712], [5.237, 7.346, 5.136]], "Ta": [[8.381, 7.674, 4.094], [0.404, 0.505, 8.983], [8.707, 5.215, 2.362]]}}, "run_times": ["a learned potential's quench at 7 K/ps in LAMMPS, 4 melts to a run, 4 runs (399 atoms): 4,236 to 4,315 s each on 4 vCPUs (AMD EPYC).", "a learned potential's quench of 6 small cells in LAMMPS (79 atoms): 242 s on 4 vCPUs (AMD EPYC).", "r²SCAN relaxation, 6 runs (76 to 82 atoms): 21 to 52 s each on 16 vCPUs (AMD EPYC, Intel Xeon).", "r²SCAN single point, 6 runs (76 to 82 atoms): 8 to 11 s each on 16 vCPUs (AMD EPYC, Intel Xeon).", "HSE06 single point, 6 runs (76 to 82 atoms): 16 to 31 s each on 16 vCPUs (AMD EPYC, Intel Xeon)."]}